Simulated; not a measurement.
{"formula": "Li2CuAt3", "space_group": "Cc", "property": "orbital make-up of the electronic states", "method": {"name": "r²SCAN+rVV10, with Löwdin's projections of the states", "program": "our DFT code", "known_error": "In our tests on 61 crystals, our DFT code and VASP agreed within 0.05 eV on a centre and 1 point on a share nine times in ten, but another choice of orbitals often changes a share by 10 to 60% of itself, and typically moves a centre by 0.1 eV, or by 0.3 for an early metal's d and 0.7 for a metal's p."}, "notes": ["Our DFT code projects the states on free atoms' orbitals, made orthogonal by Löwdin's method, and our own script averages over energy, so counts and shares are approximate.", "A shell's centre is the mean energy of the middle 80% of its filled states, over all its element's atoms, and its marks are the means around their 10% and 90% points. Its count includes its share of the bonds, so a formally empty shell has one too.", "Energies are from the valence-band top, and states are counted down to −12 eV, or −17 for At 6p. A shell may have gaps between its marks, so its centre is a mean and needn't be a level. Weight in a distant band can pull a mark far out, and the centre too.", "The shares of the highest filled and the lowest empty state are means over any states that are degenerate with them. Those within 0.3 eV can differ, since a flatter band nearby can outweigh that state.", "These states are calculated without spin–orbit coupling, which would split At 6p.", "The remaining notes are on the crystal's structure and ground state.", "Nearly all the compounds of At from which the hull is built are copies of like elements' compounds, so a missing competing phase is likelier than usual.", "Spin–orbit coupling, left out unless a result names it, is strong in At. In our r²SCAN tests it raised four astatides' formation energies by 0.2 eV per At atom, lowered KAtF₄'s by as much, and narrowed the astatides' gaps by up to 0.9 eV.", "The gap in r²SCAN+rVV10 is typically 20 to 30% too narrow, by our tests.", "With spin–orbit coupling a gap in r²SCAN+rVV10 is usually too narrow, so it needn't be nearer the real one than the gap without."], "caution": "Some of these results are doubtful; see the notes after them.", "values": {"filled_shells": {"Cu 3d": {"electrons_per_atom": 9.9, "centre_eV": -1.0, "lower_mark_eV": -2.6, "upper_mark_eV": -0.3}, "At 6p": {"electrons_per_atom": 5.6, "centre_eV": -2.58, "lower_mark_eV": -3.8, "upper_mark_eV": -1.0}}, "shares_within_0.3_eV_of_the_valence_band_top_percent": {"Cu 3d": 60, "At 6p": 38, "the rest": 2}, "shares_within_0.3_eV_of_the_conduction_band_bottom_percent": {"At 6p": 7, "the rest": 93}, "shares_of_the_highest_filled_state_percent": {"Cu 3d": 54, "At 6p": 44, "the rest": 1}, "shares_of_the_lowest_empty_state_percent": {"At 6p": 3, "the rest": 97}}, "structure": {"cell": {"a": 7.868, "b": 13.694, "c": 7.842, "beta": 109.09}, "sites": [["Li", "4a", 0, 0.0839, 0], ["Li", "4a", 0.0013, 0.2538, 0.5012], ["Cu", "4a", 0.0016, 0.4196, 0.0013], ["At", "4a", 0.365, 0.4155, 0.119], ["At", "4a", 0.3802, 0.2429, 0.6206], ["At", "4a", 0.3828, 0.0765, 0.1369]], "relaxed_in": "r²SCAN+rVV10", "starting_structure": "a guess, made by putting other elements into another crystal's structure, with its cell estimated from like compounds, by learned potentials and a fit to DFT's volumes"}, "ground_state": {"method": "r²SCAN+rVV10", "program": "our DFT code", "energy_above_hull_meV_per_atom": 43, "magnetic_order": "none"}, "notes_on_the_results": {"notes": ["The rest of the states lies in shells that aren't named, such as most elements' outer s, or in no orbital, as between the atoms. At the conduction-band bottom it is so large that the named shells are a poor description. Most metals' empty p shells aren't projected on, so their neighbours' counts and shares take in part of that weight."]}, "run_times": {"this_property": ["Our DFT code, r²SCAN+rVV10 single point with density of states (12 atoms, 4×4×4 k-mesh, 648-point k-mesh for the density of states): 1.8 min on 16 vCPUs (Intel Xeon)."]}}